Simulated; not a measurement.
{"formula": "ZrSnCl6", "space_group": "P-31c", "property": "Bader charges", "method": {"name": "r²SCAN+rVV10, with Bader's analysis of the density", "program": "our DFT code", "known_error": "In our tests on over 100 crystals, our DFT code's and VASP's mean charges of an element differed by 0.01 e in the median, and by about 0.3 e at most, in perchlorates, where our DFT code's match a calculation with all the electrons."}, "notes": ["A Bader charge is not an oxidation state: in a salt it's usually smaller, and in an alloy it also counts how the atoms share the space.", "Our own script averages the atoms' charges, and gives any maximum of the density on a bond between two like atoms of a non-metal or metalloid to those atoms.", "The values leave out spin–orbit coupling.", "The remaining notes are on the crystal's structure and ground state.", "The gap of a halide in r²SCAN+rVV10 is typically 25 to 35% too narrow, by our tests."], "caution": "The crystal's structure or ground state is in some doubt; see the notes after the results.", "values": {"mean_charges_e": {"Zr": 2.42, "Sn": 1.39, "Cl": -0.64}, "mean_basin_volumes_Å3": {"Zr": 11.7, "Sn": 21.9, "Cl": 32.5}}, "structure": {"cell": {"a": 6.874, "c": 11.442}, "sites": [["Zr", "2c", "1/3", "2/3", 0.25], ["Sn", "2a", 0, 0, 0.25], ["Cl", "12i", 0.0396, 0.3695, 0.1256]], "relaxed_in": "r²SCAN+rVV10", "starting_structure": "a guess, made by putting other elements into another crystal's structure, and relaxing or resizing it with learned potentials"}, "ground_state": {"method": "r²SCAN+rVV10", "program": "our DFT code", "energy_above_hull_meV_per_atom": 9, "magnetic_order": "none"}, "notes_on_the_results": {"notes": ["The basins leave out 2% of the cell, where the density is under 0.001 electrons per bohr³.", "The remaining notes are on the crystal's structure and ground state.", "Learned potentials relaxed some other structures of this formula and put them higher, and DFT didn't calculate them, so one may still be lower."]}, "run_times": {"this_property": ["Our DFT code, r²SCAN+rVV10 single point with Bader charges (16 atoms, 144 k-points): 16 s on 16 vCPUs (Intel Xeon)."]}}